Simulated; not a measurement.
{"material": "R-3c AlF₃(0001) on P6₃/mmc Na₃Sb(0001)", "family": "junctions of semiconductors and insulators", "design": {"substrate": "Na3Sb", "film": "AlF3", "fit": 1}, "method": "One abrupt interface between two stoichiometric slabs in vacuum, at 0 K, with the film strained to the substrate. Each crystal was relaxed beforehand in r²SCAN+rVV10 in VASP. The learned potential PET-MAD ranked its faces and endings, and with D3 chose the arrangement, and but for a ferromagnet set the film's thinning and inner displacements and each slab's far face, which DFT holds as they are. r²SCAN+rVV10 in our DFT code (PAW, 480 eV, dipole correction) relaxed up to 6 Å on each side of the interface, and the same atoms of each slab alone, for up to three pairs of endings. The values are those of the pair with the highest work of separation less what its two cuts cost in the potential. Band edges are those of the unstrained bulk crystals in HSE06, plus any spin–orbit shift from r²SCAN in VASP, lined up by the atoms' potentials in each slab's middle, and followed to the interface along any field there.", "check_against_measurements": {"summary": "The valence offsets were compared with published measurements on 103 pairs, whatever face was measured, and the conduction offsets on 40, many of them derived from measured gaps. They were 0.91 and 0.93 eV off (root mean square). Half of the valence offsets were within 0.38 eV, but 19 missed by over 1 eV, and the worst by 3.9 eV. Sorted afterwards, those with a face that is said to be made neutral by a partly filled plane, or with a warning of a field, did no better than predicting no change, and those with a gap of over 6 eV were about 1.2 eV off. The work and the dipole are unchecked. About a fifth of the library was added after this comparison: most of its magnets, ordered alloys and semimetals, every crystal of over 24 atoms, and those with Pr, Nd or a noble gas.", "properties": {"valence offset": {"bar": "missed, with a mean error in a change of 0.92 eV, against a bar of 0.35 and 1.76 for predicting no change", "least_change_taken_as_resolved": "0.95 eV"}, "conduction offset": {"bar": "missed, with a mean error in a change of 0.70 eV, against a bar of 0.35 and 1.42 for predicting no change", "least_change_taken_as_resolved": "0.95 eV"}}}, "warnings": ["AlF₃'s bare levels, and so the dipole, are those of its partly filled plane, and may be far from a real surface's.", "Nothing tests whether the two crystals would react, or whether this interface could be grown. Other faces, endings or oxygen contents can give very different values."], "caution": "Some of these results are doubtful; see the notes after them.", "substrate": {"formula": "Na3Sb", "space_group": "P6_3/mmc", "lattice_lengths_A": [5.298, 5.298, 9.427], "face": "(0001)", "cells_in_the_ending": 1, "outer_planes_before_relaxing": "Na, NaSb at 1.6 Å", "hse06_gap_eV": 0.89, "spin_orbit_coupling_included": true, "bare_ionisation_energy_eV": 3.04, "bare_electron_affinity_eV": 2.15}, "film": {"formula": "AlF3", "space_group": "R-3c", "lattice_lengths_A": [4.795, 4.795, 12.48], "face": "(0001)", "cells_in_the_ending": 2, "outer_planes_before_relaxing": "F, Al at 1.0 Å, F₅ at 2.1 Å", "hse06_gap_eV": 10.75, "spin_orbit_coupling_included": false, "bare_ionisation_energy_eV": 13.33, "bare_electron_affinity_eV": 2.58}, "fit": "4 cells of AlF₃(0001) on 3 of Na₃Sb(0001), with [11-20] along [1-100], in 72.9 Å² and 204 atoms; the film is strained by −4.3% and −4.3% in the plane and +2.0% along its normal", "values": {"valence_offset_eV": -7.61, "conduction_offset_eV": 2.25, "work_of_separation_J_per_m2": 0.99, "shortest_distance_across_A": 2.07, "interface_dipole_eV": 2.68, "alignment": "straddling (type I), with the lower conduction edge in Na₃Sb and the higher valence edge in Na₃Sb"}, "standard_errors": {"work_of_separation_J_per_m2": 0.09, "valence_offset_eV": 0.41, "conduction_offset_eV": 0.41, "interface_dipole_eV": 0.21, "shortest_distance_across_A": 0.06}, "definitions": {"valence_offset_eV": "The film's valence edge less the substrate's.", "conduction_offset_eV": "The film's conduction edge less the substrate's.", "work_of_separation_J_per_m2": "The energy to part the interface into two relaxed slabs, with the film still strained.", "shortest_distance_across_A": "The shortest distance between an atom of the substrate and one of the film.", "interface_dipole_eV": "How far joining raises the film's levels against the substrate's, from where a common vacuum level puts them.", "standard_errors": "Rough allowances for tied endings, a field in a slab or charge in r²SCAN's bands. They aren't statistical, and leave out the method's own error."}, "search": ["the learned potential PET-MAD, with D3's dispersion, relaxed 32 placings of 2 pairs of endings, and has a work of separation of 0.89 J/m² for this one", "Na₃Sb ends, before relaxing and in one cell of its face, in Na, NaSb at 1.6 Å", "AlF₃(0001) is made neutral by a partly filled outer plane, and ends, before relaxing and in 2 cells of its face, in F, Al at 1.0 Å, F₅ at 2.1 Å"], "other_endings": ["in the same DFT with AlF₃ ending in F₃, Al₂ at 1.0 Å, F₆ at 2.1 Å, which ranks 0.23 J/m² behind: valence offset −8.42 eV, conduction offset +1.44 eV, dipole +3.10 eV and work of separation 0.82 J/m²", "another pair of endings ties with the first, in this ranking or in the potential's alone, so its values could have come first"], "bonding": "shortest distance across 2.07 Å (F–Na, the film's atom first); contacts within 1.17 times their covalent radii and 0.7 Å of both atoms' shortest: F–Na 16.5 per nm² at 2.07–2.51 Å, Al–Sb 2.7 per nm² at 2.62–2.63 Å", "structure": {"cell_A": [[0.0, 9.177, 0.0], [-7.947, -4.588, 0.0], [0.0, 0.0, 57.6]], "symbols": "Na Na Sb Na Na Na Sb Na Na Na Sb Na Na Na Sb Na Na Na Sb Na Na Na Sb Na Na Na Sb Na Na Na Sb Na Na Na Sb Na Na Na Sb Na Na Na Sb Na Na Na Sb Na Na Na Sb Na Na Na Sb Na Na Na Sb Na F Al F F F F F Al Al F F F F F F Al Al F F F F F F Al Al F F F F F F Al Al F F F F F F Al Al F F F F F F Al Al F F F F F F Al Al F F F F F F Al Al F F F F F Al F F Al F F F F F Al Al F F F F F F Al Al F F F F F F Al Al F F F F F F Al Al F F F F F F Al Al F F F F F F Al Al F F F F F F Al Al F F F F F F Al Al F F F F F Al F", "substrate_atoms": 60, "positions_from_the_learned_potential_A": [[-5.29, 3.06, 6.95], [-5.29, 0.0, 8.51], [-2.65, 1.53, 8.35], [-5.3, 3.06, 10.02], [-2.65, 1.53, 11.54], [-5.3, 0.0, 13.1], [-5.3, 3.06, 13.1], [-2.65, 1.53, 14.67], [-5.3, 3.06, 16.25], [-5.3, 0.0, 17.82], [-2.65, 1.53, 17.82], [-5.3, 3.06, 19.39], [-2.65, 1.53, 20.96], [-5.3, 0.0, 22.53], [-5.3, 3.06, 22.53], [-2.64, 1.54, 24.18], [-5.59, 3.3, 25.8], [-5.25, 0.04, 26.48], [-2.77, 1.75, 27.6], [-5.65, 2.52, 29.28], [-7.94, -1.53, 6.95], [-7.94, 4.59, 8.51], [-5.3, -3.06, 8.35], [-7.95, -1.53, 10.02], [-5.3, -3.06, 11.54], [0.0, 0.0, 13.1], [-0.0, 3.06, 13.1], [-5.3, -3.06, 14.67], [-0.0, 3.06, 16.25], [0.0, 0.0, 17.82], [-5.3, -3.06, 17.82], [-0.0, 3.06, 19.39], [-5.3, -3.06, 20.96], [0.0, 0.0, 22.53], [-0.0, 3.06, 22.53], [-5.33, -3.02, 24.02], [-0.08, 3.01, 25.82], [-0.18, 8.99, 27.73], [-5.52, -3.01, 26.99], [-7.39, -1.35, 29.07], [-2.64, 7.65, 6.95], [-2.64, 4.59, 8.51], [-7.95, 1.53, 8.35], [-2.65, 7.65, 10.02], [-0.0, 6.12, 11.54], [-2.65, 4.59, 13.1], [-2.65, 7.65, 13.1], [-0.0, 6.12, 14.67], [-2.65, 7.65, 16.25], [-2.65, 4.59, 17.82], [-0.0, 6.12, 17.82], [-2.65, 7.65, 19.39], [-0.0, 6.12, 20.96], [-2.65, 4.59, 22.53], [-2.65, 7.65, 22.53], [-7.9, 1.46, 24.04], [-2.47, 7.48, 25.79], [-2.78, 4.71, 27.24], [-7.82, 1.41, 27.06], [-3.87, -1.42, 28.98], [-2.2, 5.69, 50.65], [-2.15, 5.66, 49.02], [-0.89, 4.78, 48.27], [-2.07, 7.15, 48.19], [-7.51, 2.64, 48.24], [-4.9, 2.24, 48.3], [-3.49, 4.89, 48.23], [-0.66, 3.31, 47.18], [-4.65, 1.15, 47.08], [-0.63, 6.5, 46.03], [-7.49, -0.37, 46.1], [-2.02, 3.96, 46.1], [-4.56, -0.37, 46.12], [-3.47, 1.92, 46.03], [-6.04, 1.62, 46.09], [-7.37, 1.06, 45.02], [-3.34, 3.4, 45.02], [-2.19, 7.13, 43.93], [-3.23, 4.84, 43.97], [-0.73, 5.06, 43.94], [-6.18, 0.23, 43.96], [-7.18, 2.51, 43.96], [-4.69, 2.81, 43.97], [-2.05, 5.67, 42.89], [-6.02, -1.21, 42.89], [-1.89, 4.23, 41.82], [-0.88, 6.53, 41.83], [-3.37, 6.26, 41.82], [-5.86, 1.94, 41.82], [-4.85, -0.35, 41.83], [-7.34, -0.62, 41.82], [-0.72, 3.38, 40.76], [-4.7, 1.09, 40.76], [-3.52, 0.23, 39.7], [-4.54, 2.53, 39.7], [-2.05, 7.38, 39.7], [-7.5, 2.53, 39.7], [-0.57, 4.82, 39.7], [-6.02, 0.5, 39.7], [-3.37, 3.38, 38.64], [-7.34, 1.09, 38.64], [-3.22, 6.53, 37.58], [-2.2, 4.23, 37.58], [-4.7, -0.62, 37.58], [-7.19, -0.35, 37.58], [-6.17, 1.94, 37.58], [-0.72, 6.26, 37.58], [-2.05, 5.67, 36.52], [-6.02, -1.21, 36.52], [-4.84, 2.52, 35.44], [-5.88, 0.23, 35.43], [-3.35, 5.06, 35.43], [-0.86, 4.86, 35.41], [-1.89, 7.14, 35.45], [-7.33, 2.81, 35.4], [-4.67, 1.06, 34.42], [-0.76, 3.4, 34.42], [-4.62, -0.37, 33.28], [-3.46, 1.85, 33.36], [-5.98, 1.66, 33.31], [-0.61, 6.53, 33.36], [-7.47, -0.38, 33.26], [-2.04, 3.94, 33.26], [-3.4, -1.22, 32.3], [-7.37, 1.14, 32.39], [-7.05, 2.08, 31.03], [-4.58, 2.67, 31.16], [-1.94, 7.15, 31.42], [-3.24, 4.72, 31.21], [-0.62, 4.86, 31.14], [-2.01, 5.7, 30.57], [-2.58, 5.9, 29.03], [-2.2, 1.11, 50.65], [-2.15, 1.07, 49.02], [-0.89, 0.19, 48.27], [-2.07, 2.56, 48.19], [-7.51, -1.95, 48.24], [-4.9, -2.35, 48.3], [-3.49, 0.3, 48.23], [-0.66, 7.9, 47.18], [-4.65, 5.74, 47.08], [-0.63, 1.91, 46.03], [-7.49, 4.22, 46.1], [-2.02, -0.62, 46.1], [-4.56, 4.22, 46.12], [-3.47, 6.51, 46.03], [-6.04, -2.97, 46.09], [-7.37, -3.53, 45.02], [-3.34, -1.19, 45.02], [-2.19, 2.54, 43.93], [-3.23, 0.25, 43.97], [-0.73, 0.47, 43.94], [-6.18, 4.82, 43.96], [-7.18, -2.08, 43.96], [-4.69, -1.78, 43.97], [-2.05, 1.09, 42.89], [-6.02, 3.38, 42.89], [-1.89, -0.35, 41.82], [-0.88, 1.94, 41.83], [-3.37, 1.67, 41.82], [-5.86, -2.65, 41.82], [-4.85, 4.23, 41.83], [-7.34, 3.96, 41.82], [-0.72, 7.97, 40.76], [-4.7, 5.67, 40.76], [-3.52, 4.82, 39.7], [-4.54, -2.06, 39.7], [-2.05, 2.79, 39.7], [-7.5, -2.06, 39.7], [-0.57, 0.23, 39.7], [-6.02, 5.09, 39.7], [-3.37, -1.21, 38.64], [-7.34, -3.5, 38.64], [-3.22, 1.94, 37.58], [-2.2, -0.35, 37.58], [-4.7, 3.96, 37.58], [-7.19, 4.23, 37.58], [-6.17, -2.65, 37.58], [-0.72, 1.67, 37.58], [-2.05, 1.09, 36.52], [-6.02, 3.38, 36.52], [-4.88, -2.08, 35.4], [-5.88, 4.8, 35.41], [-3.36, 0.45, 35.45], [-0.84, 0.28, 35.43], [-1.93, 2.54, 35.45], [-7.35, -1.79, 35.41], [-4.68, 5.62, 34.38], [-0.74, 8.02, 34.41], [-4.53, 4.17, 33.3], [-3.49, 6.5, 33.34], [-5.99, -3.0, 33.23], [-0.64, 1.95, 33.35], [-7.53, 4.24, 33.18], [-2.08, -0.57, 33.35], [-3.39, 3.22, 32.24], [-7.43, -3.37, 32.29], [-7.07, -2.17, 31.13], [-4.38, -1.93, 31.07], [-2.09, 2.45, 31.11], [-3.22, 0.22, 31.18], [-0.54, 0.49, 31.04], [-2.04, 0.92, 30.06], [-1.75, -0.65, 29.31]], "relaxed_positions_A": [[-5.29, 3.06, 6.95], [-5.29, 0.0, 8.51], [-2.65, 1.53, 8.35], [-5.3, 3.06, 10.02], [-2.65, 1.53, 11.54], [-5.3, 0.0, 13.1], [-5.3, 3.06, 13.1], [-2.65, 1.53, 14.67], [-5.3, 3.06, 16.25], [-5.3, 0.0, 17.82], [-2.65, 1.53, 17.82], [-5.3, 3.06, 19.39], [-2.65, 1.53, 20.96], [-5.3, 0.0, 22.53], [-5.3, 3.06, 22.53], [-2.61, 1.43, 24.12], [-5.19, 3.37, 25.84], [-4.99, -0.1, 26.24], [-2.71, 1.92, 27.36], [-5.39, 2.13, 29.07], [-7.94, -1.53, 6.95], [-7.94, 4.59, 8.51], [-5.3, -3.06, 8.35], [-7.95, -1.53, 10.02], [-5.3, -3.06, 11.54], [0.0, 0.0, 13.1], [0.0, 3.06, 13.1], [-5.3, -3.06, 14.67], [0.0, 3.06, 16.25], [0.0, 0.0, 17.82], [-5.3, -3.06, 17.82], [0.0, 3.06, 19.39], [-5.3, -3.06, 20.96], [0.0, 0.0, 22.53], [0.0, 3.06, 22.53], [-5.4, -3.01, 24.0], [-0.21, 3.15, 25.69], [-0.31, 9.08, 26.71], [-5.78, -3.0, 26.97], [-7.94, -1.22, 28.83], [-2.64, 7.65, 6.95], [-2.64, 4.59, 8.51], [-7.95, 1.53, 8.35], [-2.65, 7.65, 10.02], [0.0, 6.12, 11.54], [-2.65, 4.59, 13.1], [-2.65, 7.65, 13.1], [0.0, 6.12, 14.67], [-2.65, 7.65, 16.25], [-2.65, 4.59, 17.82], [0.0, 6.12, 17.82], [-2.65, 7.65, 19.39], [0.0, 6.12, 20.96], [-2.65, 4.59, 22.53], [-2.65, 7.65, 22.53], [-7.96, 1.63, 24.04], [-2.75, 6.43, 26.29], [-3.81, 4.88, 28.98], [-7.64, 1.35, 27.11], [-4.89, -1.13, 29.22], [-1.75, 5.84, 50.14], [-1.7, 5.81, 48.52], [-0.44, 4.93, 47.76], [-1.62, 7.3, 47.69], [-7.06, 2.79, 47.74], [-4.45, 2.39, 47.8], [-3.04, 5.04, 47.72], [-0.21, 3.46, 46.67], [-4.21, 1.3, 46.57], [-0.18, 6.65, 45.52], [-7.04, -0.22, 45.59], [-1.58, 4.11, 45.6], [-4.11, -0.22, 45.62], [-3.03, 2.07, 45.53], [-5.6, 1.77, 45.59], [-6.92, 1.21, 44.51], [-2.9, 3.55, 44.51], [-1.75, 7.28, 43.43], [-2.78, 4.99, 43.46], [-0.28, 5.21, 43.43], [-5.73, 0.38, 43.45], [-6.74, 2.66, 43.45], [-4.24, 2.96, 43.46], [-1.6, 5.82, 42.38], [-5.57, -1.06, 42.38], [-1.45, 4.38, 41.32], [-0.43, 6.68, 41.32], [-2.93, 6.41, 41.32], [-5.42, 2.09, 41.32], [-4.4, -0.2, 41.32], [-6.9, -0.48, 41.32], [-0.28, 3.53, 40.26], [-4.25, 1.23, 40.26], [-3.08, 0.38, 39.2], [-4.1, 2.68, 39.2], [-1.6, 7.53, 39.2], [-7.05, 2.68, 39.2], [-0.12, 4.97, 39.2], [-5.57, 0.65, 39.2], [-2.93, 3.53, 38.14], [-6.9, 1.23, 38.14], [-2.77, 6.68, 37.07], [-1.76, 4.38, 37.08], [-4.25, -0.48, 37.07], [-6.74, -0.21, 37.07], [-5.73, 2.09, 37.08], [-0.28, 6.41, 37.07], [-1.6, 5.82, 36.01], [-5.58, -1.06, 36.01], [-4.39, 2.66, 34.96], [-5.41, 0.38, 34.92], [-2.94, 5.2, 35.0], [-0.42, 5.0, 34.94], [-1.42, 7.27, 34.96], [-6.89, 2.96, 34.93], [-4.21, 1.23, 33.87], [-0.32, 3.56, 33.91], [-4.09, -0.23, 32.82], [-3.1, 2.09, 32.77], [-5.54, 1.88, 32.81], [-0.08, 6.65, 32.82], [-7.13, -0.22, 32.73], [-1.62, 4.09, 32.84], [-2.95, -1.23, 31.81], [-6.79, 1.25, 31.79], [-7.35, 2.24, 30.43], [-4.28, 3.19, 30.62], [-1.64, 7.22, 30.83], [-2.33, 4.82, 30.6], [2.16, 5.03, 30.64], [-1.01, 6.88, 29.19], [-2.63, 6.72, 28.57], [-1.75, 1.26, 50.14], [-1.7, 1.22, 48.52], [-0.44, 0.34, 47.76], [-1.62, 2.71, 47.69], [-7.06, -1.8, 47.74], [-4.45, -2.2, 47.8], [-3.04, 0.45, 47.72], [-0.21, 8.05, 46.67], [-4.21, 5.88, 46.57], [-0.18, 2.06, 45.52], [-7.04, 4.37, 45.59], [-1.58, -0.47, 45.6], [-4.11, 4.37, 45.62], [-3.03, 6.66, 45.53], [-5.6, -2.82, 45.59], [-6.92, -3.38, 44.51], [-2.9, -1.04, 44.51], [-1.75, 2.69, 43.43], [-2.78, 0.4, 43.46], [-0.28, 0.62, 43.43], [-5.73, 4.96, 43.45], [-6.74, -1.93, 43.45], [-4.24, -1.63, 43.46], [-1.6, 1.23, 42.38], [-5.57, 3.53, 42.38], [-1.45, -0.21, 41.32], [-0.43, 2.09, 41.32], [-2.93, 1.82, 41.32], [-5.42, -2.5, 41.32], [-4.4, 4.38, 41.32], [-6.9, 4.11, 41.32], [-0.28, 8.12, 40.26], [-4.25, 5.82, 40.26], [-3.08, 4.97, 39.2], [-4.1, -1.91, 39.2], [-1.6, 2.94, 39.2], [-7.05, -1.91, 39.2], [-0.12, 0.38, 39.2], [-5.57, 5.23, 39.2], [-2.93, -1.06, 38.14], [-6.9, -3.35, 38.14], [-2.77, 2.09, 37.07], [-1.76, -0.2, 37.08], [-4.25, 4.11, 37.07], [-6.74, 4.38, 37.07], [-5.73, -2.5, 37.08], [-0.28, 1.82, 37.07], [-1.6, 1.23, 36.01], [-5.58, 3.53, 36.01], [-4.43, -1.94, 34.96], [-5.43, 4.96, 34.95], [-2.91, 0.65, 34.95], [-0.42, 0.39, 34.93], [-1.46, 2.7, 34.99], [-6.91, -1.61, 34.93], [-4.25, 5.79, 33.89], [-0.28, 8.12, 33.86], [-4.07, 4.43, 32.77], [-2.97, 6.64, 33.01], [-5.61, -2.82, 32.82], [-0.22, 2.08, 32.91], [-7.05, 4.37, 32.73], [-1.61, -0.48, 32.82], [-2.9, 3.55, 31.65], [-7.03, -3.24, 31.83], [-6.75, -2.07, 30.63], [-4.13, -2.07, 30.9], [-1.77, 2.45, 30.67], [-2.91, 0.15, 30.61], [-0.25, 0.59, 30.71], [-1.71, 0.98, 29.6], [-0.98, -0.54, 28.85]], "largest_force_eV_per_A": 0.13}, "notes_on_the_results": {"known_limit": "The crystals have begun to react or mix, which the values include, where atoms have lost at least half of their shortest bonds to their own crystal and are bonded to the other: 2 F of AlF₃ (from Al to Na). Where a line on other endings gives only their values, their warnings weren't printed. Such an ending may have a field, charge in its bands, next to no gap or rearranged atoms, as about half of those in a test of junctions did. Our DFT code often warns that a k-mesh, which is shifted off Γ, lacks the crystal's symmetry. For 107 bulk crystals with that warning, the HSE06 gaps were within 0.1 eV of VASP's. Its effect on the slabs is untested.", "warnings": ["The interface has rearranged, moving an atom of Na in Na₃Sb by 2.3 Å and an atom of F in AlF₃ by 2.6 Å. The work includes that, and another search could end elsewhere."]}, "run_times": ["structure search with the learned potential PET-MAD and D3 (204 atoms): 641 s on 16 vCPUs (Intel Xeon).", "r²SCAN+rVV10 potentials and edges of a bulk crystal in our DFT code, 2 runs (8 atoms): 9 s each on 16 vCPUs (AMD EPYC).", "HSE06 band edges of a bulk crystal in our DFT code, 2 runs (8 atoms): 10 s each on 16 vCPUs (AMD EPYC, Intel Xeon).", "r²SCAN+rVV10 relaxation of a slab in our DFT code, 8 runs (60 to 204 atoms): 19 to 1,242 s each on 16 vCPUs (AMD EPYC, Intel Xeon).", "r²SCAN+rVV10 single point of a slab in our DFT code, 5 runs (60 to 204 atoms): 93 to 367 s each on 16 vCPUs (AMD EPYC, Intel Xeon)."]}